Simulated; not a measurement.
{"series": "The 180° wall on (100), with the tetragonal pattern reversed and the polar layers in register, moving so that the threefold oxygens pass through the cations' plane, into the next tetrahedron along c, with Zr in place of a cation, neutral, at (0, 0, 0) of the non-polar parent's cell, in a supercell of 192 sites", "what_changes": "the crystal", "about": "These values are gathered from the members' own records, and the series may have further members that aren't given here. A pair of members is compared in the methods that have both. The methods disagree on it if two put it in opposite orders, each by more than any stated margin, and it's otherwise too close to tell if one is within that margin. Signs are counted likewise. A percentage is null where the mean size is within the margin. Agreement between methods doesn't show that they're right.", "quantities": [{"quantity": "the defect's binding energy to the wall, in eV", "methods_and_checks": ["Plane-wave PAW DFT at 0 K in the DFT code. The structures are r²SCAN+rVV10's, and the other methods are single points on those, scaled to their own lattices. No measured binding energy was found. In cells of 1.5 to 2.25 times the area, those of 54 cases in wurtzites changed on average by 7% of their mean size (one more took another form), three in PbTiO₃ by 27% and nine in HfO₂ by 23%."], "members": [{"member": "HfO₂", "r²SCAN+rVV10": 0.036, "r²SCAN": 0.036, "PBEsol": 0.029, "LDA": 0.029, "HSE06": 0.027}, {"member": "Hf₀.₅Zr₀.₅O₂ (ordered, in planes that alternate along c)", "r²SCAN+rVV10": 0.034, "r²SCAN": 0.034, "PBEsol": 0.027, "LDA": 0.027, "HSE06": 0.027}], "agreement": {"margin": 0.02, "all methods": {"on_each_member's_sign": {"agree": 2, "disagree": 0}, "on_each_pair's_order": {"agree": 0, "disagree": 0, "too_close_to_tell": 1}}, "r²SCAN against r²SCAN+rVV10": {"on_each_member's_sign": {"agree": 2, "disagree": 0}, "on_each_pair's_order": {"agree": 0, "disagree": 0, "too_close_to_tell": 1}, "mean_difference": 0.0, "mean_absolute_difference_as_percent_of_the_mean_size": 0.0, "mean_absolute_difference_in_changes_between_members_as_percent_of_their_mean_size": null}, "PBEsol against r²SCAN+rVV10": {"on_each_member's_sign": {"agree": 2, "disagree": 0}, "on_each_pair's_order": {"agree": 0, "disagree": 0, "too_close_to_tell": 1}, "mean_difference": -0.007, "mean_absolute_difference_as_percent_of_the_mean_size": 20.0, "mean_absolute_difference_in_changes_between_members_as_percent_of_their_mean_size": null}, "LDA against r²SCAN+rVV10": {"on_each_member's_sign": {"agree": 2, "disagree": 0}, "on_each_pair's_order": {"agree": 0, "disagree": 0, "too_close_to_tell": 1}, "mean_difference": -0.007, "mean_absolute_difference_as_percent_of_the_mean_size": 20.0, "mean_absolute_difference_in_changes_between_members_as_percent_of_their_mean_size": null}, "HSE06 against r²SCAN+rVV10": {"on_each_member's_sign": {"agree": 2, "disagree": 0}, "on_each_pair's_order": {"agree": 0, "disagree": 0, "too_close_to_tell": 1}, "mean_difference": -0.008, "mean_absolute_difference_as_percent_of_the_mean_size": 22.9, "mean_absolute_difference_in_changes_between_members_as_percent_of_their_mean_size": null}}}, {"quantity": "the barrier of the step through the defect, as the mean of its two directions, less the clean wall's, in eV", "methods_and_checks": ["Plane-wave PAW DFT at 0 K in the DFT code. The structures are r²SCAN+rVV10's, and the other methods are single points on those, scaled to their own lattices. These barriers are for a periodic cell, and none has been checked against a measurement. In AlN eight defects' effects on one changed by 100% of their mean size, on average, in a cell of twice the area."], "members": [{"member": "HfO₂", "r²SCAN+rVV10": 0.0, "r²SCAN": 0.001, "PBEsol": -0.002, "LDA": -0.004, "HSE06": 0.0}, {"member": "Hf₀.₅Zr₀.₅O₂ (ordered, in planes that alternate along c)", "r²SCAN+rVV10": -0.041, "r²SCAN": -0.041, "PBEsol": -0.036, "LDA": -0.042, "HSE06": -0.032}], "agreement": {"margin": 0.02, "all methods": {"on_each_member's_sign": {"agree": 1, "disagree": 0, "too_close_to_tell": 1}, "on_each_pair's_order": {"agree": 1, "disagree": 0}}, "r²SCAN against r²SCAN+rVV10": {"on_each_member's_sign": {"agree": 1, "disagree": 0, "too_close_to_tell": 1}, "on_each_pair's_order": {"agree": 1, "disagree": 0}, "mean_difference": 0.0005, "mean_absolute_difference_as_percent_of_the_mean_size": 2.4, "mean_absolute_difference_in_changes_between_members_as_percent_of_their_mean_size": 2.4}, "PBEsol against r²SCAN+rVV10": {"on_each_member's_sign": {"agree": 1, "disagree": 0, "too_close_to_tell": 1}, "on_each_pair's_order": {"agree": 1, "disagree": 0}, "mean_difference": 0.0015, "mean_absolute_difference_as_percent_of_the_mean_size": 17.1, "mean_absolute_difference_in_changes_between_members_as_percent_of_their_mean_size": 17.1}, "LDA against r²SCAN+rVV10": {"on_each_member's_sign": {"agree": 1, "disagree": 0, "too_close_to_tell": 1}, "on_each_pair's_order": {"agree": 1, "disagree": 0}, "mean_difference": -0.0025, "mean_absolute_difference_as_percent_of_the_mean_size": 12.2, "mean_absolute_difference_in_changes_between_members_as_percent_of_their_mean_size": 7.3}, "HSE06 against r²SCAN+rVV10": {"on_each_member's_sign": {"agree": 1, "disagree": 0, "too_close_to_tell": 1}, "on_each_pair's_order": {"agree": 1, "disagree": 0}, "mean_difference": 0.0045, "mean_absolute_difference_as_percent_of_the_mean_size": 22.0, "mean_absolute_difference_in_changes_between_members_as_percent_of_their_mean_size": 22.0}}}, {"quantity": "the highest climb to pass the defect, in the harder direction, less the clean wall's barrier, in eV", "methods_and_checks": ["Plane-wave PAW DFT at 0 K in the DFT code. The structures are r²SCAN+rVV10's, and the other methods are single points on those, scaled to their own lattices. These barriers are for a periodic cell, and none has been checked against a measurement. In AlN eight defects' effects on one changed by 100% of their mean size, on average, in a cell of twice the area."], "members": [{"member": "HfO₂", "r²SCAN+rVV10": 0.042, "r²SCAN": 0.042, "PBEsol": 0.033, "LDA": 0.034, "HSE06": 0.032}, {"member": "Hf₀.₅Zr₀.₅O₂ (ordered, in planes that alternate along c)", "r²SCAN+rVV10": 0.04, "r²SCAN": 0.041, "PBEsol": 0.032, "LDA": 0.033, "HSE06": 0.033}], "agreement": {"margin": 0.02, "all methods": {"on_each_member's_sign": {"agree": 2, "disagree": 0}, "on_each_pair's_order": {"agree": 0, "disagree": 0, "too_close_to_tell": 1}}, "r²SCAN against r²SCAN+rVV10": {"on_each_member's_sign": {"agree": 2, "disagree": 0}, "on_each_pair's_order": {"agree": 0, "disagree": 0, "too_close_to_tell": 1}, "mean_difference": 0.0005, "mean_absolute_difference_as_percent_of_the_mean_size": 1.2, "mean_absolute_difference_in_changes_between_members_as_percent_of_their_mean_size": null}, "PBEsol against r²SCAN+rVV10": {"on_each_member's_sign": {"agree": 2, "disagree": 0}, "on_each_pair's_order": {"agree": 0, "disagree": 0, "too_close_to_tell": 1}, "mean_difference": -0.0085, "mean_absolute_difference_as_percent_of_the_mean_size": 20.7, "mean_absolute_difference_in_changes_between_members_as_percent_of_their_mean_size": null}, "LDA against r²SCAN+rVV10": {"on_each_member's_sign": {"agree": 2, "disagree": 0}, "on_each_pair's_order": {"agree": 0, "disagree": 0, "too_close_to_tell": 1}, "mean_difference": -0.0075, "mean_absolute_difference_as_percent_of_the_mean_size": 18.3, "mean_absolute_difference_in_changes_between_members_as_percent_of_their_mean_size": null}, "HSE06 against r²SCAN+rVV10": {"on_each_member's_sign": {"agree": 2, "disagree": 0}, "on_each_pair's_order": {"agree": 0, "disagree": 0, "too_close_to_tell": 1}, "mean_difference": -0.0085, "mean_absolute_difference_as_percent_of_the_mean_size": 20.7, "mean_absolute_difference_in_changes_between_members_as_percent_of_their_mean_size": null}}}]}